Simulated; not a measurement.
{"material": "Fm-3m Ag(110) on Pmn2₁ Cu₂CdSiS₄(010)", "family": "metals on semiconductors and insulators", "design": {"substrate": "Cu2CdSiS4", "film": "Ag", "fit": 1}, "method": "One abrupt interface between two stoichiometric slabs in vacuum, at 0 K, with the film strained to the substrate. Indices are on the axes of each space group's standard setting. Each crystal was relaxed beforehand in r²SCAN+rVV10 in VASP. The learned potential PET-MAD ranked its faces and endings, and with D3 chose the arrangement, and but for magnetic metals and some other magnets set the film's thinning and inner displacements and each slab's far face, which DFT holds as they are. r²SCAN+rVV10 in our DFT code (PAW, 480 eV, dipole correction) relaxed up to 6 Å on each side of the interface, and the same atoms of each slab alone, for up to three pairs of endings. The values are those of the pair with the highest work of separation less the cost of its two cuts, which is the potential's less what the bare slabs gain in DFT. Band edges are those of the unstrained bulk crystals in HSE06, plus any spin–orbit shift from r²SCAN in VASP, lined up by the atoms' potentials in each slab's middle, and followed to the interface along any field there.", "check_against_measurements": {"summary": "The barriers were compared with published measurements on 249 pairs, whatever face was measured and with a pair's two barriers related by its measured gap, and were 0.45 eV off for electrons and 0.53 for holes (root mean square), with the largest misses on wide gaps. Their differences between two substrates under one metal beat predicting none, though for electrons only narrowly without the gaps of over 5 eV, but those between two metals on one substrate didn't: they were 0.44 eV off against 0.38, though 70% of those measured at 0.2 eV or more had the right sign. The works were compared with those of 62 pairs, mostly from liquid drops on ceramics or glass and then raised by 28% (the median by which the solid metals' calculated surface energies exceed their liquids' measured surface tensions), and were 0.76 J/m² too high on average, most of all on nitrides, SiC and diamond, and their differences were worse than predicting none (1.04 against 0.54 J/m²). The dipole is unchecked. Where two metals' barriers were calculated to differ by 0.65 eV or more, the measured difference was typically a third of that, so a ranking of metals is the calculation's, and may not hold in real contacts. The 25 electron barriers that were calculated at 0.6 eV or less, with 1.5 eV or more for holes, were 0.5 eV too low on average. About a fifth of the library was added after this comparison: most of its magnets, ordered alloys and semimetals, every crystal of over 24 atoms, and those with Pr, Nd or a noble gas. Eleven electron barriers with those metals, seven of them Cr's, were then 0.77 eV off, or 0.43 without Cr on BN, which was 2.2 eV too low. Three more were stopped unfinished.", "properties": {"electron barrier": {"bar": "missed, with an error in a change of substrate of 0.63 eV, against a bar of 0.40 and 1.31 for predicting no change", "least_change_taken_as_resolved": "0.65 eV"}, "hole barrier": {"bar": "missed, with an error in a change of substrate of 0.80 eV, against a bar of 0.40 and 1.71 for predicting no change", "least_change_taken_as_resolved": "0.8 eV"}}, "failed": {"a barrier's change between two metals on one substrate": "an error of 0.44 eV, against a bar of 0.40 and 0.38 for predicting no change", "work of separation": "an error in a change of 1.04 J/m², against a bar of 0.45 and 0.54 for predicting no change"}}, "known_limit": "Against measurements of liquid metals on crystals with a gap, this method's works of separation did worse than predicting no change. They are those of ideal, clean faces, and can be many times the measured ones, above all on diamond, SiC and nitrides.", "warnings": ["Nothing tests how far the two crystals would react in time, or whether this interface could be grown. Other faces, endings or oxygen contents can give very different values."], "caution": "Some of these results are doubtful; see the notes after them.", "substrate": {"formula": "Cu2CdSiS4", "space_group": "Pmn2_1", "lattice_lengths_A": [7.579, 6.415, 6.223], "face": "(010)", "cells_in_the_ending": 1, "outer_planes_before_relaxing": "Cu₂S₂, SiS at 0.9 Å, CdS at 1.2 Å", "on_the_relaxed_bare_face": "each element's outermost atom lies at a depth of 0.0 Å for S, 0.7 Å for Cu, 1.0 Å for Si and 1.3 Å for Cd", "hse06_gap_eV": 2.36, "r2scan_rvv10_gap_without_spin_orbit_coupling_eV": 1.44, "spin_orbit_coupling_included": true, "bare_ionisation_energy_eV": 5.95, "bare_electron_affinity_eV": 3.59}, "film": {"formula": "Ag", "space_group": "Fm-3m", "lattice_lengths_A": [4.083, 4.083, 4.083], "face": "(110)", "cells_in_the_ending": 1, "outer_planes_before_relaxing": "Ag, Ag at 1.4 Å, Ag at 2.9 Å", "note": "The lattice lengths are the unstrained crystal's, and the bare levels the strained film's.", "bare_work_function_eV": 4.21}, "fit": "8 cells of Ag(110) on 2 of Cu₂CdSiS₄(010), with [1-12] along [101], in 94.3 Å² and 192 atoms; the film is strained by +2.5% and −2.4% in the plane and +0.5% along its normal", "values": {"electron_barrier_eV": 0.99, "hole_barrier_eV": 1.36, "work_of_separation_J_per_m2": 0.82, "shortest_distance_across_A": 2.57, "interface_dipole_eV": -0.38}, "standard_errors": {}, "definitions": {"electron_barrier_eV": "The substrate's conduction edge less the Fermi level.", "hole_barrier_eV": "The Fermi level less the substrate's valence edge.", "work_of_separation_J_per_m2": "The energy to part the interface into two relaxed slabs, with the film still strained.", "shortest_distance_across_A": "The shortest distance between an atom of the substrate and one of the film.", "interface_dipole_eV": "How far joining raises the film's levels against the substrate's, from where a common vacuum level puts them."}, "search": ["the learned potential PET-MAD, with D3's dispersion, relaxed 32 placings, and has a work of separation of 0.89 J/m² for this one", "Cu₂CdSiS₄ ends, before relaxing and in one cell of its face, in Cu₂S₂, SiS at 0.9 Å, CdS at 1.2 Å"], "other_endings": [], "bonding": "shortest distance across 2.57 Å (Ag–S, the film's atom first); contacts within 1.17 times their covalent radii and 0.7 Å of both atoms' shortest: Ag–S 5.3 per nm² at 2.57–2.79 Å, Ag–Cu 13.8 per nm² at 2.58–2.99 Å", "structure": {"cell_A": [[6.223, 7.579, 0.0], [-6.223, 7.579, 0.0], [0.0, 0.0, 50.4]], "symbols": "S S Cu Cu S Si Cd S S Cd Si S Cu Cu S S S S Cu Cu S Si Cd S S Cd Si S Cu Cu S S S S Cu Cu S Si Cd S S Cd Si S Cu Cu S S S S Cu Cu S Si Cd S S Cd Si S Cu Cu S S S S Cu Cu S Si Cd S S Cd Si S Cu Cu S S S S Cu Cu S Si Cd S S Cd Si S Cu Cu S S S S Cu Cu S Si Cd S S Cd Si S Cu Cu S S S S Cu Cu S Si Cd S S Cd Si S Cu Cu S S Ag Ag Ag Ag Ag Ag Ag Ag Ag Ag Ag Ag Ag Ag Ag Ag Ag Ag Ag Ag Ag Ag Ag Ag Ag Ag Ag Ag Ag Ag Ag Ag Ag Ag Ag Ag Ag Ag Ag Ag Ag Ag Ag Ag Ag Ag Ag Ag Ag Ag Ag Ag Ag Ag Ag Ag Ag Ag Ag Ag Ag Ag Ag Ag", "substrate_atoms": 128, "positions_from_the_learned_potential_A": [[0.82, 1.71, 7.35], [0.82, 5.88, 7.34], [-3.33, 9.42, 8.09], [2.9, 5.73, 8.09], [-2.08, 7.58, 8.09], [-6.16, 7.58, 8.36], [0.12, 3.8, 8.6], [-2.46, 11.37, 8.75], [-5.64, 7.58, 10.47], [-3.09, 7.58, 10.5], [-3.07, 11.37, 10.81], [1.02, 3.79, 10.98], [0.01, 9.44, 11.66], [0.01, 13.31, 11.66], [-2.26, 9.65, 11.79], [3.96, 5.52, 11.79], [0.84, 1.7, 13.81], [0.84, 5.88, 13.81], [-3.11, 9.49, 13.92], [3.11, 5.67, 13.92], [-2.09, 7.58, 14.65], [-6.18, 7.58, 14.84], [0.02, 3.79, 15.03], [-2.52, 11.37, 15.1], [-5.63, 7.58, 16.91], [-3.09, 7.58, 16.98], [-3.07, 11.37, 17.16], [1.02, 3.79, 17.35], [-0.0, 9.46, 18.08], [-0.0, 13.28, 18.08], [-2.27, 9.67, 18.19], [3.95, 5.49, 18.19], [0.84, 1.7, 20.23], [0.84, 5.88, 20.23], [-3.11, 9.49, 20.34], [3.11, 5.67, 20.34], [-2.09, 7.58, 21.07], [-6.18, 7.58, 21.25], [0.02, 3.79, 21.44], [-2.52, 11.37, 21.51], [-5.63, 7.58, 23.32], [-3.09, 7.58, 23.39], [-3.07, 11.37, 23.58], [1.02, 3.79, 23.76], [-0.0, 9.46, 24.5], [-0.0, 13.28, 24.5], [-2.27, 9.67, 24.6], [3.95, 5.49, 24.6], [0.81, 1.72, 26.67], [0.81, 5.85, 26.65], [-3.15, 9.48, 26.71], [3.08, 5.71, 26.72], [-2.11, 7.58, 27.43], [-6.19, 7.56, 27.65], [0.04, 3.8, 27.98], [-2.6, 11.38, 27.85], [-5.52, 7.57, 29.73], [-2.95, 7.5, 29.79], [3.13, 3.81, 29.93], [1.04, 3.97, 30.34], [0.05, 9.82, 31.64], [0.09, 13.24, 30.8], [-2.19, 9.7, 30.85], [4.05, 5.52, 30.86], [0.82, 9.29, 7.35], [0.82, 13.46, 7.34], [2.9, 9.42, 8.09], [-3.33, 5.73, 8.09], [4.14, 7.58, 8.09], [0.07, 7.58, 8.36], [0.12, 11.38, 8.6], [-2.46, 3.79, 8.75], [0.58, 7.58, 10.47], [3.13, 7.58, 10.5], [-3.07, 3.79, 10.81], [1.02, 11.37, 10.98], [0.01, 1.86, 11.66], [0.01, 5.73, 11.66], [3.96, 9.65, 11.79], [-2.26, 5.52, 11.79], [0.84, 9.28, 13.81], [0.84, 13.46, 13.81], [3.11, 9.49, 13.92], [-3.11, 5.67, 13.92], [4.13, 7.58, 14.65], [0.04, 7.58, 14.84], [0.02, 11.37, 15.03], [-2.52, 3.79, 15.1], [0.59, 7.58, 16.91], [3.13, 7.58, 16.98], [-3.07, 3.79, 17.16], [1.02, 11.37, 17.35], [-0.0, 1.88, 18.08], [-0.0, 5.7, 18.08], [3.95, 9.67, 18.19], [-2.27, 5.49, 18.19], [0.84, 9.28, 20.23], [0.84, 13.46, 20.23], [3.11, 9.49, 20.34], [-3.11, 5.67, 20.34], [4.13, 7.58, 21.07], [0.04, 7.58, 21.25], [0.02, 11.37, 21.44], [-2.52, 3.79, 21.51], [0.59, 7.58, 23.32], [3.13, 7.58, 23.39], [-3.07, 3.79, 23.58], [1.02, 11.37, 23.76], [-0.0, 1.88, 24.5], [-0.0, 5.7, 24.5], [3.95, 9.67, 24.6], [-2.27, 5.49, 24.6], [0.85, 9.25, 26.62], [0.83, 13.43, 26.66], [3.12, 9.51, 26.75], [-3.13, 5.66, 26.73], [4.13, 7.58, 27.48], [0.02, 7.57, 27.64], [-0.06, 11.31, 27.79], [-2.52, 3.81, 27.92], [0.54, 7.73, 29.69], [3.03, 7.6, 29.75], [-3.06, 3.77, 29.99], [1.01, 11.28, 30.15], [0.02, 1.99, 30.47], [0.7, 7.36, 31.91], [4.02, 9.63, 30.95], [-2.42, 5.44, 31.11], [-0.01, 10.16, 43.06], [2.33, 9.21, 41.72], [-0.01, 10.16, 40.22], [2.33, 9.21, 38.79], [0.0, 10.16, 37.32], [2.34, 9.21, 35.9], [0.05, 10.19, 34.39], [2.33, 9.22, 33.0], [-3.12, 6.37, 43.06], [-0.78, 5.42, 41.72], [-3.12, 6.37, 40.22], [-0.78, 5.42, 38.79], [-3.13, 6.37, 37.34], [-0.8, 5.43, 35.9], [-3.15, 6.38, 34.44], [-0.72, 5.39, 33.04], [-0.79, 13.0, 43.06], [1.55, 12.05, 41.72], [-0.78, 13.0, 40.22], [1.55, 12.05, 38.79], [-0.78, 13.0, 37.33], [1.55, 12.06, 35.87], [-0.77, 13.03, 34.37], [1.52, 12.13, 32.93], [-3.9, 9.21, 43.06], [-1.56, 8.26, 41.72], [-3.9, 9.21, 40.22], [-1.56, 8.26, 38.79], [-3.9, 9.22, 37.34], [-1.56, 8.27, 35.92], [-3.92, 9.19, 34.43], [-1.53, 8.23, 33.13], [4.66, 8.26, 43.06], [-5.45, 7.31, 41.72], [4.66, 8.26, 40.22], [-5.45, 7.32, 38.79], [4.66, 8.26, 37.34], [-5.47, 7.32, 35.88], [4.65, 8.25, 34.42], [-5.48, 7.35, 32.93], [1.55, 4.47, 43.06], [-2.34, 11.1, 41.72], [1.55, 4.47, 40.22], [-2.34, 11.11, 38.79], [1.55, 4.47, 37.34], [-2.32, 11.11, 35.88], [1.54, 4.45, 34.46], [-2.34, 11.09, 33.1], [-2.34, 3.53, 43.06], [-0.01, 2.58, 41.72], [-2.34, 3.53, 40.22], [-0.0, 2.58, 38.79], [-2.35, 3.53, 37.35], [-0.03, 2.58, 35.9], [-2.37, 3.54, 34.46], [-0.0, 2.58, 33.06], [0.77, 7.32, 43.06], [3.1, 6.37, 41.72], [0.77, 7.32, 40.22], [3.11, 6.37, 38.79], [0.78, 7.32, 37.33], [3.13, 6.36, 35.88], [0.8, 7.31, 34.47], [3.01, 6.35, 33.03]], "relaxed_positions_A": [[0.82, 1.71, 7.35], [0.82, 5.88, 7.34], [-3.33, 9.42, 8.09], [2.9, 5.73, 8.09], [-2.08, 7.58, 8.09], [-6.16, 7.58, 8.36], [0.12, 3.8, 8.6], [-2.46, 11.37, 8.75], [-5.64, 7.58, 10.47], [-3.09, 7.58, 10.5], [-3.07, 11.37, 10.81], [1.02, 3.79, 10.98], [0.01, 9.44, 11.66], [0.01, 13.31, 11.66], [-2.26, 9.65, 11.79], [3.96, 5.52, 11.79], [0.84, 1.7, 13.81], [0.84, 5.88, 13.81], [-3.11, 9.49, 13.92], [3.11, 5.67, 13.92], [-2.09, 7.58, 14.65], [-6.18, 7.58, 14.84], [0.02, 3.79, 15.03], [-2.52, 11.37, 15.1], [-5.63, 7.58, 16.91], [-3.09, 7.58, 16.98], [-3.07, 11.37, 17.16], [1.02, 3.79, 17.35], [-0.0, 9.46, 18.08], [-0.0, 13.28, 18.08], [-2.27, 9.67, 18.19], [3.95, 5.49, 18.19], [0.84, 1.7, 20.23], [0.84, 5.88, 20.23], [-3.11, 9.49, 20.34], [3.11, 5.67, 20.34], [-2.09, 7.58, 21.07], [-6.18, 7.58, 21.25], [0.02, 3.79, 21.44], [-2.52, 11.37, 21.51], [-5.63, 7.58, 23.32], [-3.09, 7.58, 23.39], [-3.07, 11.37, 23.58], [1.02, 3.79, 23.76], [-0.0, 9.46, 24.5], [-0.0, 13.28, 24.5], [-2.27, 9.67, 24.6], [3.95, 5.49, 24.6], [0.81, 1.71, 26.67], [0.82, 5.85, 26.62], [-3.15, 9.47, 26.73], [3.08, 5.71, 26.72], [-2.11, 7.58, 27.46], [-6.17, 7.56, 27.66], [0.05, 3.82, 27.97], [-2.57, 11.38, 27.84], [-5.52, 7.51, 29.74], [-2.95, 7.49, 29.84], [3.15, 3.79, 29.91], [1.06, 3.88, 30.31], [0.05, 9.98, 31.77], [0.1, 13.2, 30.93], [-2.13, 9.7, 30.85], [4.04, 5.49, 30.88], [0.82, 9.29, 7.35], [0.82, 13.46, 7.34], [2.9, 9.42, 8.09], [-3.33, 5.73, 8.09], [4.14, 7.58, 8.09], [0.07, 7.58, 8.36], [0.12, 11.38, 8.6], [-2.46, 3.79, 8.75], [0.58, 7.58, 10.47], [3.13, 7.58, 10.5], [-3.07, 3.79, 10.81], [1.02, 11.37, 10.98], [0.01, 1.86, 11.66], [0.01, 5.73, 11.66], [3.96, 9.65, 11.79], [-2.26, 5.52, 11.79], [0.84, 9.28, 13.81], [0.84, 13.46, 13.81], [3.11, 9.49, 13.92], [-3.11, 5.67, 13.92], [4.13, 7.58, 14.65], [0.04, 7.58, 14.84], [0.02, 11.37, 15.03], [-2.52, 3.79, 15.1], [0.59, 7.58, 16.91], [3.13, 7.58, 16.98], [-3.07, 3.79, 17.16], [1.02, 11.37, 17.35], [-0.0, 1.88, 18.08], [-0.0, 5.7, 18.08], [3.95, 9.67, 18.19], [-2.27, 5.49, 18.19], [0.84, 9.28, 20.23], [0.84, 13.46, 20.23], [3.11, 9.49, 20.34], [-3.11, 5.67, 20.34], [4.13, 7.58, 21.07], [0.04, 7.58, 21.25], [0.02, 11.37, 21.44], [-2.52, 3.79, 21.51], [0.59, 7.58, 23.32], [3.13, 7.58, 23.39], [-3.07, 3.79, 23.58], [1.02, 11.37, 23.76], [-0.0, 1.88, 24.5], [-0.0, 5.7, 24.5], [3.95, 9.67, 24.6], [-2.27, 5.49, 24.6], [0.85, 9.26, 26.63], [0.83, 13.43, 26.65], [3.12, 9.5, 26.75], [-3.12, 5.67, 26.74], [4.14, 7.58, 27.49], [0.03, 7.56, 27.65], [-0.04, 11.32, 27.83], [-2.5, 3.8, 27.92], [0.57, 7.46, 29.69], [3.05, 7.58, 29.77], [-3.03, 3.76, 29.99], [1.04, 11.26, 30.14], [0.03, 1.91, 30.54], [0.66, 7.52, 31.94], [4.02, 9.61, 30.97], [-2.37, 5.41, 31.12], [-0.01, 10.17, 43.07], [2.32, 9.22, 41.73], [-0.01, 10.17, 40.24], [2.32, 9.23, 38.8], [-0.0, 10.18, 37.35], [2.35, 9.23, 35.94], [0.03, 10.21, 34.47], [2.31, 9.25, 33.06], [-3.13, 6.38, 43.07], [-0.79, 5.44, 41.73], [-3.12, 6.38, 40.24], [-0.79, 5.44, 38.8], [-3.13, 6.38, 37.37], [-0.8, 5.45, 35.92], [-3.15, 6.4, 34.46], [-0.68, 5.43, 33.07], [-0.79, 13.02, 43.07], [1.54, 12.07, 41.73], [-0.79, 13.02, 40.24], [1.55, 12.07, 38.8], [-0.79, 13.01, 37.35], [1.56, 12.08, 35.91], [-0.79, 13.05, 34.41], [1.51, 12.15, 33.0], [-3.9, 9.23, 43.07], [-1.57, 8.28, 41.73], [-3.9, 9.23, 40.24], [-1.57, 8.28, 38.8], [-3.91, 9.23, 37.37], [-1.57, 8.29, 35.96], [-3.93, 9.2, 34.47], [-1.55, 8.28, 33.18], [4.65, 8.28, 43.07], [-5.46, 7.33, 41.73], [4.66, 8.28, 40.24], [-5.46, 7.33, 38.8], [4.66, 8.27, 37.37], [-5.48, 7.33, 35.91], [4.63, 8.26, 34.44], [-5.49, 7.36, 32.99], [1.54, 4.49, 43.07], [-2.35, 11.12, 41.73], [1.54, 4.49, 40.24], [-2.34, 11.12, 38.8], [1.55, 4.49, 37.38], [-2.33, 11.12, 35.92], [1.53, 4.46, 34.51], [-2.36, 11.11, 33.13], [-2.35, 3.54, 43.07], [-0.01, 2.59, 41.73], [-2.34, 3.54, 40.24], [-0.01, 2.59, 38.8], [-2.34, 3.55, 37.38], [-0.04, 2.59, 35.93], [-2.35, 3.57, 34.48], [0.0, 2.59, 33.11], [0.76, 7.33, 43.07], [3.1, 6.38, 41.73], [0.77, 7.33, 40.24], [3.1, 6.38, 38.8], [0.77, 7.33, 37.36], [3.12, 6.38, 35.91], [0.78, 7.35, 34.52], [2.96, 6.39, 33.05]], "largest_force_eV_per_A": 0.017}, "notes_on_the_results": {"warnings": ["The joined cell has rearranged, moving an atom of Cu in Cu₂CdSiS₄ by 2.2 Å, and another search could end elsewhere.", "The crystals have begun to react or mix, and the values include that. These atoms have lost at least half of their shortest bonds to their own crystal, and are bonded to the other: 1 Cu of Cu₂CdSiS₄ (from S to Ag) and 1 S of Cu₂CdSiS₄ (from Cu to Ag)."]}, "run_times": ["structure search with the learned potential PET-MAD and D3 (192 atoms): 428 s on 16 vCPUs (AMD EPYC).", "r²SCAN+rVV10 potentials and edges of a bulk crystal in our DFT code (16 atoms): 8 s on 16 vCPUs (AMD EPYC).", "HSE06 band edges of a bulk crystal in our DFT code (16 atoms): 22 s on 16 vCPUs (AMD EPYC).", "r²SCAN+rVV10 relaxation of a slab in our DFT code, 3 runs (64 to 192 atoms): 22 to 494 s each on 16 vCPUs (AMD EPYC).", "r²SCAN+rVV10 single point of a slab in our DFT code (192 atoms): 284 s on 60 vCPUs (AMD EPYC).", "r²SCAN+rVV10 single point of a slab in our DFT code, 2 runs (64 to 128 atoms): 41 to 220 s each on 16 vCPUs (AMD EPYC, Intel Xeon)."]}